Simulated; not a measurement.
{"series": "Wet etching by HF with HCl, with 3 further water molecules: Si–SiH₃, with OH or SiH₃ on the centre", "what_changes": "the number of SiH₃ groups on the centre", "about": "These values are gathered from the members' own records, and the series may have further members that aren't given here. A pair of members is compared in the methods that have both. The methods disagree on it if two put it in opposite orders, each by more than any stated margin, and it's otherwise too close to tell if one is within that margin. Signs are counted likewise. A percentage is null where the mean size is within the margin. Agreement between methods doesn't show that they're right.", "quantities": [{"quantity": "the free-energy barrier at 25 °C, in kJ/mol, as the largest rise from the separate reactants, their complex or an intermediate", "methods_and_checks": ["Each cluster is a free molecule, whose name gives the bond that breaks after a dash, or as atoms 1 and 2 of its SMILES, and one step's rate isn't a film's etch rate. The functionals' values are def2-TZVPD single points by PySCF 2.15.1, in SMD water unless another continuum is named, on B3LYP-D4's structures, which a learned potential proposed, and with B3LYP-D4's vibrations. Any CCSD(T) is Psi4 1.11's DLPNO, with MP2's correction to the basis limit and ωB97M-V's solvation. The separate reactants are the cluster alone, and the etchant with its waters, each at 1 mol/L but for water, which is pure. Every method's barrier is along the path whose top is the lowest found by ωB97M-V, though it may start from a minimum beside that path, and every method's highest free energy is on that same path, which needn't be the lowest by the other methods. These calculations missed their check against measurements. ωB97M-V's barriers are 13 kJ/mol (17%) off on average for molecules in water, and order 49 of 53 clearly different pairs rightly, but its differences are about as far off as the measured ones are large. Against films' etch rates it's 27 kJ/mol (30%) off for Si, Ge and their compounds, and 44 (54%) too low for metals' oxides. It orders only 24 of 35 clear pairs of films rightly, and wrongly makes nitride faster than silica in dilute HF, and Ge slower than Si in H₂O₂.", "The etchant's parts start together, and the cost of bringing them together from a dilute bath is left out."], "members": [{"member": "Si(OH)₃–SiH₃", "note": "Associative. Its zero leaves out the coming together of Cl⁻, H₃O⁺ and HF from a dilute bath, whose free energy is +45 kJ/mol by ωB97M-V at 1 mol/L, from three waters round each.", "ωB97M-V": 89.3, "PBE0-D3(BJ)": 95.7, "r²SCAN-D4": 92.6, "LC-ωPBE-D3(BJ)": 114.6, "CCSD(T)": 93.9, "ωB97M-V in C-PCM": 107.0}, {"member": "Si(SiH₃)(OH)₂–SiH₃", "note": "Associative. Its zero leaves out the coming together of Cl⁻, H₃O⁺ and HF from a dilute bath, whose free energy is +45 kJ/mol by ωB97M-V at 1 mol/L, from three waters round each.", "ωB97M-V": 84.6, "PBE0-D3(BJ)": 92.0, "r²SCAN-D4": 87.0, "LC-ωPBE-D3(BJ)": 107.9, "CCSD(T)": 90.1, "ωB97M-V in C-PCM": 102.1}, {"member": "Si(SiH₃)₂(OH)–SiH₃", "note": "Associative. Its zero leaves out the coming together of Cl⁻, H₃O⁺ and HF from a dilute bath, whose free energy is +45 kJ/mol by ωB97M-V at 1 mol/L, from three waters round each.", "ωB97M-V": 117.0, "PBE0-D3(BJ)": 122.1, "r²SCAN-D4": 120.3, "LC-ωPBE-D3(BJ)": 135.9, "ωB97M-V in C-PCM": 129.5}], "agreement": {"margin": 4.0, "all methods": {"on_each_member's_sign": {"agree": 3, "disagree": 0}, "on_each_pair's_order": {"agree": 2, "disagree": 0, "too_close_to_tell": 1}}, "PBE0-D3(BJ) against ωB97M-V": {"on_each_member's_sign": {"agree": 3, "disagree": 0}, "on_each_pair's_order": {"agree": 2, "disagree": 0, "too_close_to_tell": 1}, "mean_difference": 6.3, "mean_absolute_difference_as_percent_of_the_mean_size": 6.5, "mean_absolute_difference_in_changes_between_members_as_percent_of_their_mean_size": 7.1}, "r²SCAN-D4 against ωB97M-V": {"on_each_member's_sign": {"agree": 3, "disagree": 0}, "on_each_pair's_order": {"agree": 3, "disagree": 0}, "mean_difference": 3.0, "mean_absolute_difference_as_percent_of_the_mean_size": 3.1, "mean_absolute_difference_in_changes_between_members_as_percent_of_their_mean_size": 2.8}, "LC-ωPBE-D3(BJ) against ωB97M-V": {"on_each_member's_sign": {"agree": 3, "disagree": 0}, "on_each_pair's_order": {"agree": 3, "disagree": 0}, "mean_difference": 22.5, "mean_absolute_difference_as_percent_of_the_mean_size": 23.2, "mean_absolute_difference_in_changes_between_members_as_percent_of_their_mean_size": 19.8}, "ωB97M-V in C-PCM against ωB97M-V": {"on_each_member's_sign": {"agree": 3, "disagree": 0}, "on_each_pair's_order": {"agree": 3, "disagree": 0}, "mean_difference": 15.9, "mean_absolute_difference_as_percent_of_the_mean_size": 16.4, "mean_absolute_difference_in_changes_between_members_as_percent_of_their_mean_size": 16.0}, "CCSD(T) against ωB97M-V": {"on_each_member's_sign": {"agree": 2, "disagree": 0}, "on_each_pair's_order": {"agree": 0, "disagree": 0, "too_close_to_tell": 1}, "mean_difference": 5.05, "mean_absolute_difference_as_percent_of_the_mean_size": 5.8, "mean_absolute_difference_in_changes_between_members_as_percent_of_their_mean_size": 19.1}}}, {"quantity": "the path's highest free energy above the separate reactants at 25 °C, in kJ/mol", "methods_and_checks": ["Each cluster is a free molecule, whose name gives the bond that breaks after a dash, or as atoms 1 and 2 of its SMILES, and one step's rate isn't a film's etch rate. The functionals' values are def2-TZVPD single points by PySCF 2.15.1, in SMD water unless another continuum is named, on B3LYP-D4's structures, which a learned potential proposed, and with B3LYP-D4's vibrations. Any CCSD(T) is Psi4 1.11's DLPNO, with MP2's correction to the basis limit and ωB97M-V's solvation. The separate reactants are the cluster alone, and the etchant with its waters, each at 1 mol/L but for water, which is pure. Every method's barrier is along the path whose top is the lowest found by ωB97M-V, though it may start from a minimum beside that path, and every method's highest free energy is on that same path, which needn't be the lowest by the other methods. These calculations missed their check against measurements. ωB97M-V's barriers are 13 kJ/mol (17%) off on average for molecules in water, and order 49 of 53 clearly different pairs rightly, but its differences are about as far off as the measured ones are large. Against films' etch rates it's 27 kJ/mol (30%) off for Si, Ge and their compounds, and 44 (54%) too low for metals' oxides. It orders only 24 of 35 clear pairs of films rightly, and wrongly makes nitride faster than silica in dilute HF, and Ge slower than Si in H₂O₂.", "The etchant's parts start together, and the cost of bringing them together from a dilute bath is left out."], "members": [{"member": "Si(OH)₃–SiH₃", "ωB97M-V": 89.3, "PBE0-D3(BJ)": 95.7, "r²SCAN-D4": 92.6, "LC-ωPBE-D3(BJ)": 114.6, "CCSD(T)": 93.9, "ωB97M-V in C-PCM": 107.0}, {"member": "Si(SiH₃)(OH)₂–SiH₃", "ωB97M-V": 84.6, "PBE0-D3(BJ)": 92.0, "r²SCAN-D4": 87.0, "LC-ωPBE-D3(BJ)": 107.9, "CCSD(T)": 90.1, "ωB97M-V in C-PCM": 102.1}, {"member": "Si(SiH₃)₂(OH)–SiH₃", "ωB97M-V": 117.0, "PBE0-D3(BJ)": 122.1, "r²SCAN-D4": 120.3, "LC-ωPBE-D3(BJ)": 135.9, "ωB97M-V in C-PCM": 129.5}], "agreement": {"margin": 4.0, "all methods": {"on_each_member's_sign": {"agree": 3, "disagree": 0}, "on_each_pair's_order": {"agree": 2, "disagree": 0, "too_close_to_tell": 1}}, "PBE0-D3(BJ) against ωB97M-V": {"on_each_member's_sign": {"agree": 3, "disagree": 0}, "on_each_pair's_order": {"agree": 2, "disagree": 0, "too_close_to_tell": 1}, "mean_difference": 6.3, "mean_absolute_difference_as_percent_of_the_mean_size": 6.5, "mean_absolute_difference_in_changes_between_members_as_percent_of_their_mean_size": 7.1}, "r²SCAN-D4 against ωB97M-V": {"on_each_member's_sign": {"agree": 3, "disagree": 0}, "on_each_pair's_order": {"agree": 3, "disagree": 0}, "mean_difference": 3.0, "mean_absolute_difference_as_percent_of_the_mean_size": 3.1, "mean_absolute_difference_in_changes_between_members_as_percent_of_their_mean_size": 2.8}, "LC-ωPBE-D3(BJ) against ωB97M-V": {"on_each_member's_sign": {"agree": 3, "disagree": 0}, "on_each_pair's_order": {"agree": 3, "disagree": 0}, "mean_difference": 22.5, "mean_absolute_difference_as_percent_of_the_mean_size": 23.2, "mean_absolute_difference_in_changes_between_members_as_percent_of_their_mean_size": 19.8}, "ωB97M-V in C-PCM against ωB97M-V": {"on_each_member's_sign": {"agree": 3, "disagree": 0}, "on_each_pair's_order": {"agree": 3, "disagree": 0}, "mean_difference": 15.9, "mean_absolute_difference_as_percent_of_the_mean_size": 16.4, "mean_absolute_difference_in_changes_between_members_as_percent_of_their_mean_size": 16.0}, "CCSD(T) against ωB97M-V": {"on_each_member's_sign": {"agree": 2, "disagree": 0}, "on_each_pair's_order": {"agree": 0, "disagree": 0, "too_close_to_tell": 1}, "mean_difference": 5.05, "mean_absolute_difference_as_percent_of_the_mean_size": 5.8, "mean_absolute_difference_in_changes_between_members_as_percent_of_their_mean_size": 19.1}}}]}